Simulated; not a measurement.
{"series": "Paramagnetic pairs with Sn on a site of Si in α-quartz SiO₂, at the charge +2", "what_changes": "its partner (a small v is a vacancy)", "about": "These values are gathered from the members' own records, and the series may have further members that aren't given here. A pair of members is compared in the methods that have both. The methods disagree on it if two put it in opposite orders, each by more than any stated margin, and it's otherwise too close to tell if one is within that margin. Signs are counted likewise. A percentage is null where the mean size is within the margin. Agreement between methods doesn't show that they're right.", "quantities": [{"quantity": "the principal hyperfine coupling of ¹⁷O, for the shell and along the axis where it's largest in HSE06, in MHz", "methods_and_checks": ["These are calculated by DFT in VASP, in HSE06, a dielectric-dependent PBE0, r²SCAN and PBEsol, all at HSE06's static structure, with no spin–orbit coupling. Even in the hybrids, a small isotropic part can be off by tens of per cent or more for that reason, as each record's tests on radicals show. Each cell has one k-point. For the same spin density a coupling goes as 1/S. Against measured couplings, HSE06's median error in size was 7% for nuclei other than transition-metal guests' own, which passed our check, and 39% for those, which missed it: d³ and d⁵ ions were too small, and the d⁷ and d⁸ ions of Co, Ni and Cu too large."], "members": [{"member": "Cu_i, S = 1/2", "note": "the PAW file's error in its metal's a is large", "HSE06": -55.9, "DD-PBE0": -50.2, "r²SCAN": -62.8, "PBEsol": -56.5}, {"member": "O_i, S = 1", "HSE06": -104.0, "DD-PBE0": -126.0, "PBEsol": -65.0}]}, {"quantity": "the principal hyperfine coupling of ²⁹Si, for the shell and along the axis where it's largest in HSE06, in MHz", "methods_and_checks": ["These are calculated by DFT in VASP, in HSE06, a dielectric-dependent PBE0, r²SCAN and PBEsol, all at HSE06's static structure, with no spin–orbit coupling. Even in the hybrids, a small isotropic part can be off by tens of per cent or more for that reason, as each record's tests on radicals show. Each cell has one k-point. For the same spin density a coupling goes as 1/S. Against measured couplings, HSE06's median error in size was 7% for nuclei other than transition-metal guests' own, which passed our check, and 39% for those, which missed it: d³ and d⁵ ions were too small, and the d⁷ and d⁸ ions of Co, Ni and Cu too large."], "members": [{"member": "Cu_i, S = 1/2", "note": "the PAW file's error in its metal's a is large", "HSE06": 4.21, "DD-PBE0": 3.58, "r²SCAN": 5.46, "PBEsol": 5.56}, {"member": "O_i, S = 1", "HSE06": -14.2, "DD-PBE0": -12.8, "r²SCAN": -15.3, "PBEsol": -18.8}], "agreement": {"margin": 1.0, "all methods": {"on_each_member's_sign": {"agree": 2, "disagree": 0}, "on_each_pair's_order": {"agree": 1, "disagree": 0}}, "DD-PBE0 against HSE06": {"on_each_member's_sign": {"agree": 2, "disagree": 0}, "on_each_pair's_order": {"agree": 1, "disagree": 0}, "mean_difference": 0.385, "mean_absolute_difference_as_percent_of_the_mean_size": 11.0, "mean_absolute_difference_in_changes_between_members_as_percent_of_their_mean_size": 11.0}, "r²SCAN against HSE06": {"on_each_member's_sign": {"agree": 2, "disagree": 0}, "on_each_pair's_order": {"agree": 1, "disagree": 0}, "mean_difference": 0.075, "mean_absolute_difference_as_percent_of_the_mean_size": 12.8, "mean_absolute_difference_in_changes_between_members_as_percent_of_their_mean_size": 12.8}, "PBEsol against HSE06": {"on_each_member's_sign": {"agree": 2, "disagree": 0}, "on_each_pair's_order": {"agree": 1, "disagree": 0}, "mean_difference": -1.63, "mean_absolute_difference_as_percent_of_the_mean_size": 32.3, "mean_absolute_difference_in_changes_between_members_as_percent_of_their_mean_size": 32.3}}}]}